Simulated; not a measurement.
{"material": "P6₃mc GaN(11-20) on Cmce P(010)", "family": "junctions of semiconductors and insulators", "design": {"substrate": "P", "film": "GaN", "fit": 1}, "method": "One abrupt interface between two stoichiometric slabs in vacuum, at 0 K, with the film strained to the substrate. Each crystal was relaxed beforehand in r²SCAN+rVV10 in VASP. The learned potential PET-MAD ranked its faces and endings, and with D3 chose the arrangement, and but for a ferromagnet set the film's thinning and inner displacements and each slab's far face, which DFT holds as they are. r²SCAN+rVV10 in our DFT code (PAW, 480 eV, dipole correction) relaxed up to 6 Å on each side of the interface, and the same atoms of each slab alone, for up to three pairs of endings. The values are those of the pair with the highest work of separation less what its two cuts cost in the potential. Band edges are those of the unstrained bulk crystals in HSE06, plus any spin–orbit shift from r²SCAN in VASP, lined up by the atoms' potentials in each slab's middle, and followed to the interface along any field there.", "check_against_measurements": {"summary": "The valence offsets were compared with published measurements on 103 pairs, whatever face was measured, and the conduction offsets on 40, many of them derived from measured gaps. They were 0.91 and 0.93 eV off (root mean square). Half of the valence offsets were within 0.38 eV, but 19 missed by over 1 eV, and the worst by 3.9 eV. Sorted afterwards, those with a face that is said to be made neutral by a partly filled plane, or with a warning of a field, did no better than predicting no change, and those with a gap of over 6 eV were about 1.2 eV off. The work and the dipole are unchecked. About a fifth of the library was added after this comparison: most of its magnets, ordered alloys and semimetals, every crystal of over 24 atoms, and those with Pr, Nd or a noble gas.", "properties": {"valence offset": {"bar": "missed, with a mean error in a change of 0.92 eV, against a bar of 0.35 and 1.76 for predicting no change", "least_change_taken_as_resolved": "0.95 eV"}, "conduction offset": {"bar": "missed, with a mean error in a change of 0.70 eV, against a bar of 0.35 and 1.42 for predicting no change", "least_change_taken_as_resolved": "0.95 eV"}}}, "known_limit": "Our DFT code often warns that a k-mesh, which is shifted off Γ, lacks the crystal's symmetry. For 107 bulk crystals with that warning, the HSE06 gaps were within 0.1 eV of VASP's. Its effect on the slabs is untested.", "warnings": ["Nothing tests whether the two crystals would react, or whether this interface could be grown. Other faces, endings or oxygen contents can give very different values."], "caution": "Some of these results are doubtful; see the notes after them.", "substrate": {"formula": "P", "space_group": "Cmce", "lattice_lengths_A": [3.287, 10.659, 4.484], "face": "(010)", "cells_in_the_ending": 1, "outer_planes_before_relaxing": "P₂, P₂ at 2.1 Å", "hse06_gap_eV": 0.39, "spin_orbit_coupling_included": false, "bare_ionisation_energy_eV": 4.66, "bare_electron_affinity_eV": 4.26}, "film": {"formula": "GaN", "space_group": "P6_3mc", "lattice_lengths_A": [3.182, 3.182, 5.183], "face": "(11-20)", "cells_in_the_ending": 1, "outer_planes_before_relaxing": "Ga₂N₂, Ga₂N₂ at 1.6 Å", "hse06_gap_eV": 3.2, "spin_orbit_coupling_included": true, "bare_ionisation_energy_eV": 6.66, "bare_electron_affinity_eV": 3.46}, "fit": "3 cells of GaN(11-20) on 6 of P(010), with [1-100] along [10-1], in 88.4 Å² and 264 atoms; the film is strained by +3.5% and −0.3% in the plane and −0.7% along its normal", "values": {"valence_offset_eV": -1.64, "conduction_offset_eV": 1.17, "work_of_separation_J_per_m2": 0.47, "shortest_distance_across_A": 2.74, "interface_dipole_eV": 0.37, "alignment": "straddling (type I), with the lower conduction edge in P and the higher valence edge in P"}, "standard_errors": {}, "definitions": {"valence_offset_eV": "The film's valence edge less the substrate's.", "conduction_offset_eV": "The film's conduction edge less the substrate's.", "work_of_separation_J_per_m2": "The energy to part the interface into two relaxed slabs, with the film still strained.", "shortest_distance_across_A": "The shortest distance between an atom of the substrate and one of the film.", "interface_dipole_eV": "How far joining raises the film's levels against the substrate's, from where a common vacuum level puts them."}, "search": ["the learned potential PET-MAD, with D3's dispersion, relaxed 32 placings, and has a work of separation of 0.50 J/m² for this one", "P ends, before relaxing and in one cell of its face, in P₂, P₂ at 2.1 Å", "GaN ends, before relaxing and in one cell of its face, in Ga₂N₂, Ga₂N₂ at 1.6 Å"], "other_endings": [], "bonding": "shortest distance across 2.74 Å (N–P, the film's atom first); contacts within 1.17 times their covalent radii and 0.7 Å of both atoms' shortest: none", "structure": {"cell_A": [[3.287, 4.484, 0.0], [-13.149, 8.967, 0.0], [0.0, 0.0, 57.6]], "symbols": "P P P P P P P P P P P P P P P P P P P P P P P P P P P P P P P P P P P P P P P P P P P P P P P P P P P P P P P P P P P P P P P P P P P P P P P P P P P P P P P P P P P P P P P P P P P P P P P P P P P P P P P P P P P P P P P P P P P P P P P P Ga Ga N N Ga Ga N N Ga Ga N N Ga Ga N N Ga Ga N N Ga Ga N N Ga Ga N N Ga Ga N N Ga Ga N N Ga Ga N N Ga Ga N N Ga Ga N N Ga Ga N N Ga Ga N N Ga Ga N N Ga Ga N N Ga Ga N N Ga Ga N N Ga Ga N N Ga Ga N N Ga Ga N N Ga Ga N N Ga Ga N N Ga Ga N N Ga Ga N N Ga Ga N N Ga Ga N N Ga Ga N N Ga Ga N N Ga Ga N N Ga Ga N N Ga Ga N N Ga Ga N N Ga Ga N N Ga Ga N N Ga Ga N N", "substrate_atoms": 120, "positions_from_the_learned_potential_A": [[-8.23, 10.86, 7.17], [-9.87, 9.4, 7.16], [-8.23, 11.64, 9.26], [-9.87, 13.1, 9.25], [-9.86, 10.82, 12.47], [-8.22, 9.35, 12.47], [-9.86, 11.6, 14.59], [-11.5, 8.58, 14.59], [-8.22, 10.82, 17.8], [-9.86, 9.35, 17.8], [-8.22, 11.6, 19.92], [-9.86, 13.06, 19.92], [-9.86, 10.82, 23.13], [-8.22, 9.35, 23.13], [-9.86, 11.6, 25.25], [-11.5, 8.58, 25.25], [-8.16, 10.92, 28.49], [-9.82, 9.48, 28.41], [-8.17, 11.78, 30.57], [-9.83, 13.23, 30.49], [-4.94, 6.38, 7.17], [-6.58, 4.92, 7.16], [-4.94, 7.16, 9.26], [-6.58, 8.62, 9.25], [-6.57, 6.34, 12.47], [-4.93, 4.87, 12.47], [-6.57, 7.11, 14.59], [-4.93, 8.58, 14.59], [-4.93, 6.34, 17.8], [-6.57, 4.87, 17.8], [-4.93, 7.11, 19.92], [-6.57, 8.58, 19.92], [-6.57, 6.34, 23.13], [-4.93, 4.87, 23.13], [-6.57, 7.11, 25.25], [-4.93, 8.58, 25.25], [-4.94, 6.2, 28.38], [-6.61, 4.78, 28.44], [-4.98, 6.97, 30.46], [-6.47, 8.6, 30.52], [-8.23, 6.38, 7.17], [-6.58, 9.4, 7.16], [-8.23, 7.16, 9.26], [-9.87, 8.62, 9.25], [-6.57, 10.82, 12.47], [-4.93, 9.35, 12.47], [-9.86, 7.11, 14.59], [-8.22, 8.58, 14.59], [-8.22, 6.34, 17.8], [-6.57, 9.35, 17.8], [-8.22, 7.11, 19.92], [-9.86, 8.58, 19.92], [-6.57, 10.82, 23.13], [-4.93, 9.35, 23.13], [-9.86, 7.11, 25.25], [-8.22, 8.58, 25.25], [-8.17, 6.33, 28.49], [-6.55, 9.4, 28.44], [-8.2, 7.26, 30.56], [-9.79, 8.78, 30.52], [-1.65, 6.38, 7.17], [-3.3, 4.92, 7.16], [-1.65, 7.16, 9.26], [-3.3, 8.62, 9.25], [-3.29, 6.34, 12.47], [-1.64, 4.87, 12.47], [-3.29, 7.11, 14.59], [-4.93, 4.1, 14.59], [-1.64, 6.34, 17.8], [-3.29, 4.87, 17.8], [-1.64, 7.11, 19.92], [-3.29, 8.58, 19.92], [-3.29, 6.34, 23.13], [-1.64, 4.87, 23.13], [-3.29, 7.11, 25.25], [-4.93, 4.1, 25.25], [-1.65, 6.24, 28.38], [-3.29, 4.74, 28.48], [-1.67, 6.89, 30.5], [-3.31, 8.38, 30.51], [-11.51, 10.86, 7.17], [-0.01, 0.44, 7.16], [1.64, 2.67, 9.26], [-0.01, 4.14, 9.25], [-0.0, 1.85, 12.47], [-11.5, 9.35, 12.47], [0.0, 2.63, 14.59], [1.64, 4.1, 14.59], [-11.5, 10.82, 17.8], [-0.0, 0.39, 17.8], [1.64, 2.63, 19.92], [0.0, 4.1, 19.92], [-0.0, 1.85, 23.13], [-11.5, 9.35, 23.13], [0.0, 2.63, 25.25], [1.64, 4.1, 25.25], [-11.47, 10.96, 28.52], [0.06, 0.49, 28.37], [1.72, 2.71, 30.67], [0.02, 4.14, 30.67], [-1.65, 1.89, 7.17], [-0.01, 4.92, 7.16], [-1.65, 2.67, 9.26], [-3.3, 4.14, 9.25], [-0.0, 6.34, 12.47], [1.64, 4.87, 12.47], [-3.29, 2.63, 14.59], [-1.64, 4.1, 14.59], [-1.64, 1.85, 17.8], [-0.0, 4.87, 17.8], [-1.64, 2.63, 19.92], [-3.29, 4.1, 19.92], [-0.0, 6.34, 23.13], [1.64, 4.87, 23.13], [-3.29, 2.63, 25.25], [-1.64, 4.1, 25.25], [-1.62, 1.92, 28.41], [0.07, 4.86, 28.52], [-1.59, 2.56, 30.58], [-3.33, 3.95, 30.59], [-6.5, 8.93, 50.22], [-5.16, 6.25, 50.22], [-4.89, 8.07, 50.44], [-3.76, 5.08, 50.44], [-8.14, 6.89, 48.93], [-3.74, 8.43, 48.93], [-6.48, 5.8, 48.9], [-2.1, 7.32, 48.89], [-6.49, 9.15, 47.28], [-5.38, 6.17, 47.28], [-4.84, 8.05, 47.31], [-3.74, 5.05, 47.31], [-8.13, 6.91, 45.73], [-3.74, 8.41, 45.73], [-6.49, 5.8, 45.73], [-2.1, 7.31, 45.73], [-6.49, 9.15, 44.15], [-5.39, 6.17, 44.15], [-4.84, 8.04, 44.15], [-3.74, 5.07, 44.15], [-8.13, 6.91, 42.57], [-3.74, 8.41, 42.57], [-6.49, 5.8, 42.57], [-2.1, 7.31, 42.57], [-6.49, 9.15, 40.99], [-5.39, 6.17, 40.99], [-4.84, 8.04, 40.99], [-3.74, 5.07, 40.99], [-8.13, 6.91, 39.41], [-3.74, 8.41, 39.41], [-6.49, 5.8, 39.41], [-2.1, 7.31, 39.41], [-6.49, 9.15, 37.84], [-5.38, 6.17, 37.84], [-4.84, 8.04, 37.84], [-3.73, 5.07, 37.84], [-8.13, 6.91, 36.27], [-3.73, 8.43, 36.28], [-6.47, 5.82, 36.28], [-2.08, 7.31, 36.26], [-6.49, 9.14, 34.67], [-5.38, 6.22, 34.66], [-4.83, 8.06, 34.68], [-3.73, 5.11, 34.68], [-8.16, 6.74, 33.26], [-3.55, 8.54, 33.3], [-6.52, 5.87, 33.2], [-2.09, 7.38, 33.17], [-10.89, 11.91, 50.22], [-9.54, 9.24, 50.22], [-9.27, 11.06, 50.44], [-8.14, 8.07, 50.44], [0.63, 0.91, 48.93], [-8.12, 11.42, 48.93], [-10.87, 8.79, 48.9], [-6.49, 10.31, 48.89], [2.28, 3.17, 47.28], [-9.76, 9.16, 47.28], [-9.22, 11.04, 47.31], [-8.12, 8.04, 47.31], [0.64, 0.93, 45.73], [-8.13, 11.4, 45.73], [-10.87, 8.79, 45.73], [-6.48, 10.3, 45.73], [2.28, 3.17, 44.15], [-9.77, 9.16, 44.15], [-9.23, 11.03, 44.15], [-8.12, 8.05, 44.15], [0.64, 0.93, 42.57], [-8.13, 11.4, 42.57], [-10.87, 8.79, 42.57], [-6.48, 10.3, 42.57], [2.28, 3.17, 40.99], [-9.77, 9.16, 40.99], [-9.23, 11.03, 40.99], [-8.12, 8.05, 40.99], [0.64, 0.93, 39.41], [-8.13, 11.4, 39.41], [-10.87, 8.79, 39.41], [-6.48, 10.3, 39.41], [2.28, 3.17, 37.84], [-9.77, 9.15, 37.84], [-9.23, 11.03, 37.83], [-8.12, 8.06, 37.84], [0.63, 0.92, 36.28], [-8.12, 11.39, 36.27], [-10.88, 8.79, 36.27], [-6.48, 10.29, 36.28], [2.26, 3.14, 34.67], [-9.78, 9.15, 34.66], [-9.25, 11.01, 34.67], [-8.13, 8.07, 34.67], [-12.54, 9.7, 33.3], [-7.97, 11.42, 33.26], [-10.95, 8.78, 33.19], [-6.5, 10.32, 33.21], [-2.12, 5.94, 50.22], [-0.77, 3.26, 50.22], [-0.51, 5.08, 50.44], [0.63, 2.09, 50.44], [-3.75, 3.9, 48.93], [0.64, 5.44, 48.93], [-2.1, 2.81, 48.9], [2.28, 4.33, 48.89], [-2.1, 6.16, 47.28], [-0.99, 3.18, 47.28], [-0.45, 5.06, 47.31], [0.64, 2.06, 47.31], [-3.75, 3.92, 45.73], [0.64, 5.42, 45.73], [-2.1, 2.81, 45.73], [2.29, 4.32, 45.73], [-2.1, 6.16, 44.15], [-1.01, 3.18, 44.15], [-0.46, 5.05, 44.15], [0.64, 2.08, 44.15], [-3.75, 3.92, 42.57], [0.64, 5.42, 42.57], [-2.1, 2.81, 42.57], [2.29, 4.32, 42.57], [-2.1, 6.16, 40.99], [-1.01, 3.18, 40.99], [-0.46, 5.05, 40.99], [0.64, 2.08, 40.99], [-3.75, 3.92, 39.41], [0.64, 5.42, 39.41], [-2.1, 2.81, 39.41], [2.29, 4.32, 39.41], [-2.1, 6.17, 37.83], [-1.0, 3.18, 37.84], [-0.46, 5.05, 37.83], [0.64, 2.08, 37.83], [-3.74, 3.93, 36.27], [0.64, 5.42, 36.27], [-2.11, 2.81, 36.26], [2.28, 4.3, 36.26], [-2.1, 6.18, 34.65], [-1.01, 3.18, 34.66], [-0.48, 5.04, 34.66], [0.62, 2.08, 34.67], [-3.75, 3.82, 33.26], [0.78, 5.45, 33.24], [-2.17, 2.81, 33.17], [2.25, 4.33, 33.17]], "relaxed_positions_A": [[-8.23, 10.86, 7.17], [-9.87, 9.4, 7.16], [-8.23, 11.64, 9.26], [-9.87, 13.1, 9.25], [-9.86, 10.82, 12.47], [-8.22, 9.35, 12.47], [-9.86, 11.6, 14.59], [-11.5, 8.58, 14.59], [-8.22, 10.82, 17.8], [-9.86, 9.35, 17.8], [-8.22, 11.6, 19.92], [-9.86, 13.06, 19.92], [-9.86, 10.82, 23.13], [-8.22, 9.35, 23.13], [-9.86, 11.6, 25.25], [-11.5, 8.58, 25.25], [-8.17, 10.89, 28.47], [-9.85, 9.47, 28.41], [-8.19, 11.75, 30.57], [-9.82, 13.23, 30.49], [-4.94, 6.38, 7.17], [-6.58, 4.92, 7.16], [-4.94, 7.16, 9.26], [-6.58, 8.62, 9.25], [-6.57, 6.34, 12.47], [-4.93, 4.87, 12.47], [-6.57, 7.11, 14.59], [-4.93, 8.58, 14.59], [-4.93, 6.34, 17.8], [-6.57, 4.87, 17.8], [-4.93, 7.11, 19.92], [-6.57, 8.58, 19.92], [-6.57, 6.34, 23.13], [-4.93, 4.87, 23.13], [-6.57, 7.11, 25.25], [-4.93, 8.58, 25.25], [-4.94, 6.25, 28.4], [-6.61, 4.8, 28.4], [-4.98, 7.01, 30.5], [-6.52, 8.6, 30.52], [-8.23, 6.38, 7.17], [-6.58, 9.4, 7.16], [-8.23, 7.16, 9.26], [-9.87, 8.62, 9.25], [-6.57, 10.82, 12.47], [-4.93, 9.35, 12.47], [-9.86, 7.11, 14.59], [-8.22, 8.58, 14.59], [-8.22, 6.34, 17.8], [-6.57, 9.35, 17.8], [-8.22, 7.11, 19.92], [-9.86, 8.58, 19.92], [-6.57, 10.82, 23.13], [-4.93, 9.35, 23.13], [-9.86, 7.11, 25.25], [-8.22, 8.58, 25.25], [-8.19, 6.33, 28.45], [-6.57, 9.38, 28.42], [-8.21, 7.21, 30.54], [-9.81, 8.74, 30.54], [-1.65, 6.38, 7.17], [-3.3, 4.92, 7.16], [-1.65, 7.16, 9.26], [-3.3, 8.62, 9.25], [-3.29, 6.34, 12.47], [-1.64, 4.87, 12.47], [-3.29, 7.11, 14.59], [-4.93, 4.1, 14.59], [-1.64, 6.34, 17.8], [-3.29, 4.87, 17.8], [-1.64, 7.11, 19.92], [-3.29, 8.58, 19.92], [-3.29, 6.34, 23.13], [-1.64, 4.87, 23.13], [-3.29, 7.11, 25.25], [-4.93, 4.1, 25.25], [-1.66, 6.28, 28.35], [-3.3, 4.78, 28.46], [-1.69, 6.94, 30.48], [-3.32, 8.44, 30.48], [-11.51, 10.86, 7.17], [-0.01, 0.44, 7.16], [1.64, 2.67, 9.26], [-0.01, 4.14, 9.25], [0.0, 1.85, 12.47], [-11.5, 9.35, 12.47], [0.0, 2.63, 14.59], [1.64, 4.1, 14.59], [-11.5, 10.82, 17.8], [0.0, 0.39, 17.8], [1.64, 2.63, 19.92], [0.0, 4.1, 19.92], [0.0, 1.85, 23.13], [-11.5, 9.35, 23.13], [0.0, 2.63, 25.25], [1.64, 4.1, 25.25], [-11.47, 10.96, 28.49], [0.05, 0.49, 28.36], [1.7, 2.75, 30.65], [0.0, 4.18, 30.66], [-1.65, 1.89, 7.17], [-0.01, 4.92, 7.16], [-1.65, 2.67, 9.26], [-3.3, 4.14, 9.25], [0.0, 6.34, 12.47], [1.64, 4.87, 12.47], [-3.29, 2.63, 14.59], [-1.64, 4.1, 14.59], [-1.64, 1.85, 17.8], [0.0, 4.87, 17.8], [-1.64, 2.63, 19.92], [-3.29, 4.1, 19.92], [0.0, 6.34, 23.13], [1.64, 4.87, 23.13], [-3.29, 2.63, 25.25], [-1.64, 4.1, 25.25], [-1.63, 1.95, 28.38], [0.06, 4.9, 28.5], [-1.59, 2.61, 30.56], [-3.34, 3.98, 30.58], [-6.5, 8.92, 50.28], [-5.15, 6.25, 50.27], [-4.89, 8.07, 50.49], [-3.75, 5.08, 50.49], [-8.13, 6.89, 48.98], [-3.73, 8.43, 48.99], [-6.48, 5.8, 48.95], [-2.1, 7.31, 48.94], [-6.48, 9.14, 47.34], [-5.37, 6.16, 47.33], [-4.83, 8.04, 47.36], [-3.73, 5.05, 47.36], [-8.13, 6.91, 45.78], [-3.74, 8.4, 45.78], [-6.48, 5.8, 45.78], [-2.09, 7.3, 45.78], [-6.48, 9.15, 44.2], [-5.38, 6.16, 44.2], [-4.84, 8.04, 44.2], [-3.74, 5.06, 44.2], [-8.13, 6.91, 42.62], [-3.74, 8.4, 42.62], [-6.48, 5.8, 42.62], [-2.09, 7.3, 42.62], [-6.48, 9.15, 41.04], [-5.38, 6.16, 41.04], [-4.84, 8.04, 41.04], [-3.74, 5.06, 41.04], [-8.13, 6.91, 39.46], [-3.74, 8.4, 39.46], [-6.48, 5.8, 39.46], [-2.09, 7.3, 39.46], [-6.48, 9.15, 37.89], [-5.38, 6.17, 37.89], [-4.84, 8.04, 37.89], [-3.73, 5.07, 37.89], [-8.13, 6.9, 36.32], [-3.73, 8.42, 36.33], [-6.47, 5.81, 36.33], [-2.08, 7.31, 36.32], [-6.49, 9.13, 34.72], [-5.37, 6.21, 34.72], [-4.83, 8.06, 34.73], [-3.73, 5.1, 34.73], [-8.15, 6.72, 33.32], [-3.54, 8.52, 33.37], [-6.52, 5.85, 33.25], [-2.09, 7.36, 33.22], [-10.88, 11.91, 50.28], [-9.53, 9.24, 50.27], [-9.27, 11.06, 50.49], [-8.14, 8.07, 50.49], [0.63, 0.91, 48.98], [-8.12, 11.41, 48.99], [-10.86, 8.79, 48.95], [-6.48, 10.3, 48.94], [2.28, 3.16, 47.34], [-9.75, 9.15, 47.33], [-9.21, 11.03, 47.36], [-8.12, 8.04, 47.36], [0.64, 0.93, 45.78], [-8.12, 11.39, 45.78], [-10.87, 8.79, 45.78], [-6.47, 10.29, 45.78], [2.28, 3.17, 44.2], [-9.77, 9.15, 44.2], [-9.22, 11.03, 44.2], [-8.12, 8.05, 44.2], [0.64, 0.93, 42.62], [-8.12, 11.39, 42.62], [-10.87, 8.79, 42.62], [-6.47, 10.29, 42.62], [2.28, 3.17, 41.04], [-9.77, 9.15, 41.04], [-9.22, 11.03, 41.04], [-8.12, 8.05, 41.04], [0.64, 0.93, 39.46], [-8.12, 11.39, 39.46], [-10.87, 8.79, 39.46], [-6.47, 10.29, 39.46], [2.28, 3.17, 37.89], [-9.77, 9.15, 37.89], [-9.23, 11.02, 37.89], [-8.12, 8.05, 37.89], [0.64, 0.91, 36.33], [-8.12, 11.39, 36.32], [-10.87, 8.78, 36.32], [-6.48, 10.28, 36.33], [2.27, 3.14, 34.71], [-9.77, 9.16, 34.7], [-9.24, 11.02, 34.72], [-8.13, 8.07, 34.72], [-12.53, 9.7, 33.38], [-7.95, 11.43, 33.32], [-10.94, 8.79, 33.24], [-6.49, 10.32, 33.25], [-2.12, 5.93, 50.28], [-0.77, 3.26, 50.27], [-0.5, 5.08, 50.49], [0.63, 2.09, 50.49], [-3.75, 3.9, 48.98], [0.65, 5.44, 48.99], [-2.1, 2.81, 48.95], [2.28, 4.33, 48.94], [-2.1, 6.15, 47.34], [-0.99, 3.17, 47.33], [-0.45, 5.05, 47.36], [0.65, 2.06, 47.36], [-3.74, 3.92, 45.78], [0.64, 5.42, 45.78], [-2.1, 2.81, 45.78], [2.29, 4.31, 45.78], [-2.1, 6.16, 44.2], [-1.0, 3.17, 44.2], [-0.46, 5.05, 44.2], [0.65, 2.07, 44.2], [-3.74, 3.92, 42.62], [0.64, 5.42, 42.62], [-2.1, 2.81, 42.62], [2.29, 4.31, 42.62], [-2.1, 6.16, 41.04], [-1.0, 3.17, 41.04], [-0.46, 5.05, 41.04], [0.65, 2.07, 41.04], [-3.74, 3.92, 39.46], [0.64, 5.42, 39.46], [-2.1, 2.81, 39.46], [2.29, 4.31, 39.46], [-2.1, 6.16, 37.89], [-1.0, 3.17, 37.89], [-0.46, 5.05, 37.89], [0.64, 2.07, 37.89], [-3.74, 3.92, 36.32], [0.65, 5.41, 36.32], [-2.1, 2.81, 36.32], [2.29, 4.3, 36.32], [-2.1, 6.16, 34.7], [-1.01, 3.17, 34.71], [-0.48, 5.03, 34.72], [0.63, 2.09, 34.73], [-3.74, 3.79, 33.33], [0.79, 5.44, 33.33], [-2.17, 2.8, 33.22], [2.27, 4.33, 33.22]], "largest_force_eV_per_A": 0.025}, "notes_on_the_results": {"warnings": ["r²SCAN all but closes P's gap, so its edges are less sure."]}, "run_times": ["structure search with the learned potential PET-MAD and D3 (264 atoms): 650 s on 16 vCPUs (AMD EPYC).", "r²SCAN+rVV10 potentials and edges of a bulk crystal in our DFT code, 2 runs (4 atoms): 6 s each on 16 vCPUs (AMD EPYC, Intel Xeon).", "HSE06 band edges of a bulk crystal in our DFT code, 2 runs (4 atoms): 7 to 9 s each on 16 vCPUs (AMD EPYC, Intel Xeon).", "r²SCAN+rVV10 relaxation of a slab in our DFT code, 3 runs (120 to 264 atoms): 158 to 976 s each on 16 vCPUs (AMD EPYC, Intel Xeon).", "r²SCAN+rVV10 single point of a slab in our DFT code, 3 runs (120 to 264 atoms): 91 to 726 s each on 16 vCPUs (AMD EPYC, Intel Xeon)."]}